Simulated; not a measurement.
{"material": "P2₁ HfZrO₄(001) [ferroelectric hafnia (100)] on Fm-3m BaSe(100)", "family": "junctions of semiconductors and insulators", "design": {"substrate": "BaSe", "film": "HfZrO4 P2_1", "fit": 1}, "method": "One abrupt interface between two stoichiometric slabs in vacuum, at 0 K, with the film strained to the substrate. Indices are on the axes of each space group's standard setting. Each crystal was relaxed beforehand in r²SCAN+rVV10 in VASP. The learned potential PET-MAD ranked its faces and endings, and with D3 chose the arrangement, and but for magnetic metals and some other magnets set the film's thinning and inner displacements and each slab's far face, which DFT holds as they are. r²SCAN+rVV10 in our DFT code (PAW, 480 eV, dipole correction) relaxed up to 6 Å on each side of the interface, and the same atoms of each slab alone, for up to three pairs of endings. The values are those of the pair with the highest work of separation less the cost of its two cuts, which is the potential's less what the bare slabs gain in DFT. Band edges are those of the unstrained bulk crystals in HSE06, plus any spin–orbit shift from r²SCAN in VASP, lined up by the atoms' potentials in each slab's middle, and followed to the interface along any field there.", "check_against_measurements": {"summary": "The valence offsets were compared with published measurements on 103 pairs, whatever face was measured, and the conduction offsets on 40, many of them derived from measured gaps. They were 0.91 and 0.93 eV off (root mean square). Half of the valence offsets were within 0.38 eV, but 19 missed by over 1 eV, and the worst by 3.9 eV. Sorted afterwards, those with a face that is said to be made neutral by a partly filled plane, or with a warning of a field, did no better than predicting no change, and those with a gap of over 6 eV were about 1.2 eV off. The work and the dipole are unchecked. About a fifth of the library was added after this comparison: most of its magnets, ordered alloys and semimetals, every crystal of over 24 atoms, and those with Pr, Nd or a noble gas.", "properties": {"valence offset": {"bar": "missed, with a mean error in a change of 0.92 eV, against a bar of 0.35 and 1.76 for predicting no change", "least_change_taken_as_resolved": "0.95 eV"}, "conduction offset": {"bar": "missed, with a mean error in a change of 0.70 eV, against a bar of 0.35 and 1.42 for predicting no change", "least_change_taken_as_resolved": "0.95 eV"}}}, "known_limit": "Our DFT code often warns that a k-mesh, which is shifted off Γ, lacks the crystal's symmetry. For 107 bulk crystals with that warning, the HSE06 gaps were within 0.1 eV of VASP's. Its effect on the slabs is untested.", "warnings": ["Under this face, HfZrO₄'s ordered cell has planes with unlike shares of Hf and Zr, where a random alloy's are alike. So its bare levels and the values belong to this ordering and ending, and needn't be the alloy's.", "HfZrO₄ is a small ordered cell, which stands for a crystal whose mixed atoms are usually disordered. Its gap and band edges may differ from a random one's by a few tenths of an eV.", "Nothing tests how far the two crystals would react in time, or whether this interface could be grown. Other faces, endings or oxygen contents can give very different values."], "caution": "Some of these results are doubtful; see the notes after them.", "substrate": {"formula": "BaSe", "space_group": "Fm-3m", "lattice_lengths_A": [6.609, 6.609, 6.609], "face": "(100)", "cells_in_the_ending": 1, "outer_planes_before_relaxing": "BaSe, BaSe at 3.3 Å", "on_the_relaxed_bare_face": "each element's outermost atom lies at a depth of 0.0 Å for Se and 0.0 Å for Ba", "hse06_gap_eV": 2.67, "r2scan_rvv10_gap_without_spin_orbit_coupling_eV": 2.31, "spin_orbit_coupling_included": true, "bare_ionisation_energy_eV": 4.76, "bare_electron_affinity_eV": 2.1}, "film": {"formula": "HfZrO4", "space_group": "P2_1", "lattice_lengths_A": [5.039, 5.06, 5.247], "face": "(001)", "cells_in_the_ending": 1, "outer_planes_before_relaxing": "O, O at 0.5 Å, Hf at 1.0 Å, Hf at 1.4 Å (the cut goes through a plane of O₂, and leaves it partly filled, with O)", "on_the_relaxed_bare_face": "each element's outermost atom lies at a depth of 0.0 Å for O, 0.9 Å for Hf and 3.6 Å for Zr", "note": "The lattice lengths are the unstrained crystal's, and the bare levels the strained film's.", "hse06_gap_eV": 5.72, "r2scan_rvv10_gap_without_spin_orbit_coupling_eV": 4.6, "spin_orbit_coupling_included": true, "bare_ionisation_energy_eV": 8.72, "bare_electron_affinity_eV": 3.0}, "fit": "4 cells of HfZrO₄(001) on 5 of BaSe(100), with [010] along [01-3], in 109.2 Å² and 252 atoms; the film is strained by +3.7% and +3.3% in the plane and −2.2% along its normal", "values": {"valence_offset_eV": -2.14, "conduction_offset_eV": 0.92, "work_of_separation_J_per_m2": 0.88, "shortest_distance_across_A": 2.59, "interface_dipole_eV": 1.82, "alignment": "straddling (type I), with the lower conduction edge in BaSe and the higher valence edge in BaSe"}, "standard_errors": {"work_of_separation_J_per_m2": 0.03, "valence_offset_eV": 0.19, "conduction_offset_eV": 0.19, "interface_dipole_eV": 0.28}, "definitions": {"valence_offset_eV": "The film's valence edge less the substrate's.", "conduction_offset_eV": "The film's conduction edge less the substrate's.", "work_of_separation_J_per_m2": "The energy to part the interface into two relaxed slabs, with the film still strained.", "shortest_distance_across_A": "The shortest distance between an atom of the substrate and one of the film.", "interface_dipole_eV": "How far joining raises the film's levels against the substrate's, from where a common vacuum level puts them.", "standard_errors": "Rough allowances for tied endings, a field in a slab, charge in r²SCAN's bands or a semimetal's gap on the k-mesh. They aren't statistical, and leave out the method's own error."}, "search": ["the learned potential PET-MAD, with D3's dispersion, relaxed 32 placings of 2 pairs of endings, and has a work of separation of 0.86 J/m² for this one", "BaSe ends, before relaxing and in one cell of its face, in BaSe, BaSe at 3.3 Å", "HfZrO₄ ends, before relaxing and in one cell of its face, in O, O at 0.5 Å, Hf at 1.0 Å, Hf at 1.4 Å (the cut goes through a plane of O₂, and leaves it partly filled, with O)", "HfZrO₄'s indices are on its ordered cell's axes, and its (001) is the (100) face of its parent ferroelectric hafnia", "HfZrO₄ is chiral, and the search may have laid it in either hand"], "other_endings": ["in the same DFT with HfZrO₄ ending in O, O at 0.5 Å, Zr at 1.1 Å, Zr at 1.4 Å (the cut goes through a plane of O₂, and leaves it partly filled, with O), which ranks 0.07 J/m² behind: valence offset −2.52 eV, conduction offset +0.53 eV, dipole +1.26 eV and work of separation 0.81 J/m², with a bare ionisation energy of 8.55 eV for HfZrO₄ and O–Ba nearest across (its joined cell's furthest atom, of O, moved 2.77 Å; less sure, for a rearranged joined cell and a rearranged bare slab)", "another pair of endings ties with the first, in this ranking or in the potential's alone, so its values could have come first"], "bonding": "shortest distance across 2.59 Å (O–Ba, the film's atom first); contacts within 1.17 times their covalent radii and 0.7 Å of both atoms' shortest: O–Ba 7.3 per nm² at 2.59–2.88 Å, Hf–Se 2.7 per nm² at 2.68–2.90 Å, Hf–Ba 0.9 per nm² at 3.53 Å", "structure": {"cell_A": [[4.673, 9.347, 0.0], [-9.347, 4.673, 0.0], [0.0, 0.0, 53.76]], "symbols": "Ba Se Ba Se Ba Se Ba Se Ba Se Ba Se Ba Se Ba Se Ba Se Ba Se Ba Se Ba Se Ba Se Ba Se Ba Se Ba Se Ba Se Ba Se Ba Se Ba Se Ba Se Ba Se Ba Se Ba Se Ba Se Ba Se Ba Se Ba Se Ba Se Ba Se O O Zr Zr O O O O Hf Hf O O O O Zr Zr O O O O Hf Hf O O O O Zr Zr O O O O Hf Hf O O O O Zr Zr O O O O Hf Hf O O O O Zr Zr O O O O Hf Hf O O O O Zr Zr O O O O Hf Hf O O O O Zr Zr O O O O Hf Hf O O O O Zr Zr O O O O Hf Hf O O O O Zr Zr O O O O Hf Hf O O O O Zr Zr O O O O Hf Hf O O O O Zr Zr O O O O Hf Hf O O O O Zr Zr O O O O Hf Hf O O O O Zr Zr O O O O Hf Hf O O O O Zr Zr O O O O Hf Hf O O O O Zr Zr O O O O Hf Hf O O O O Zr Zr O O O O Hf Hf O O", "substrate_atoms": 60, "positions_from_the_learned_potential_A": [[-2.33, 7.01, 7.42], [-4.67, 4.68, 7.4], [-4.67, 4.68, 10.65], [-2.34, 7.02, 10.66], [-2.34, 7.01, 13.97], [-4.67, 4.67, 13.97], [-4.67, 4.67, 17.28], [-2.34, 7.01, 17.28], [-2.33, 6.98, 20.55], [-4.74, 4.7, 20.56], [-4.64, 4.66, 24.0], [-2.3, 7.0, 23.63], [-2.33, 11.69, 7.42], [-4.67, 9.35, 7.4], [-4.67, 9.35, 10.65], [-2.34, 11.69, 10.66], [-2.34, 11.68, 13.97], [-4.67, 9.35, 13.97], [-4.67, 9.35, 17.28], [-2.34, 11.68, 17.28], [-2.34, 11.7, 20.66], [-4.69, 9.32, 20.56], [-4.36, 9.46, 24.02], [-2.24, 11.79, 23.94], [-7.01, 7.01, 7.42], [0.0, 0.01, 7.4], [-9.34, 4.68, 10.65], [-7.01, 7.02, 10.66], [-7.01, 7.01, 13.97], [0.0, 0.0, 13.97], [0.0, 0.0, 17.28], [-7.01, 7.01, 17.28], [-7.02, 7.01, 20.58], [-9.32, 4.69, 20.59], [4.48, 9.26, 24.07], [-7.34, 6.72, 25.07], [2.34, 7.01, 7.42], [0.0, 4.68, 7.4], [0.0, 4.68, 10.65], [2.34, 7.02, 10.66], [2.34, 7.01, 13.97], [-0.0, 4.67, 13.97], [-0.0, 4.67, 17.28], [2.34, 7.01, 17.28], [2.36, 6.99, 20.64], [0.05, 4.64, 20.59], [-0.13, 4.7, 24.09], [2.39, 6.95, 23.86], [-2.33, 2.34, 7.42], [0.0, 9.35, 7.4], [0.0, 9.35, 10.65], [-2.34, 2.34, 10.66], [-2.34, 2.34, 13.97], [-0.0, 9.35, 13.97], [-0.0, 9.35, 17.28], [-2.34, 2.34, 17.28], [-2.34, 2.35, 20.6], [0.01, 9.35, 20.45], [0.02, 9.31, 23.71], [-2.45, 2.31, 23.72], [-6.51, 9.3, 46.36], [1.75, 8.16, 46.16], [-0.15, 7.51, 45.48], [3.45, 8.74, 45.31], [0.68, 5.93, 44.56], [-0.47, 9.29, 44.55], [-1.45, 7.07, 43.71], [2.46, 8.43, 43.41], [3.1, 6.55, 42.77], [1.91, 10.23, 42.62], [1.22, 6.55, 41.96], [-4.67, 11.96, 41.66], [-5.81, 9.64, 41.25], [2.41, 9.06, 40.83], [0.67, 7.83, 40.28], [4.31, 8.94, 39.97], [1.9, 6.38, 39.43], [0.32, 9.49, 38.92], [-0.84, 7.15, 38.75], [3.03, 8.71, 38.25], [3.15, 6.6, 37.72], [1.82, 10.18, 37.4], [1.26, 6.68, 36.87], [-4.68, 11.99, 36.38], [-5.84, 9.65, 36.21], [2.41, 9.06, 35.69], [0.67, 7.83, 35.15], [4.31, 8.94, 34.84], [1.9, 6.38, 34.3], [0.32, 9.49, 33.79], [-0.84, 7.15, 33.62], [3.02, 8.71, 33.12], [3.15, 6.6, 32.59], [1.82, 10.18, 32.27], [1.26, 6.68, 31.74], [-4.68, 11.98, 31.26], [-5.9, 9.65, 31.06], [2.44, 8.9, 30.57], [0.74, 7.82, 30.0], [4.32, 8.81, 29.66], [1.13, 6.05, 29.06], [0.26, 9.54, 28.82], [-1.12, 7.27, 28.29], [2.67, 8.24, 28.0], [3.02, 6.41, 26.79], [1.92, 9.99, 27.34], [1.02, 5.96, 26.37], [-4.52, 12.01, 26.21], [-8.85, 4.62, 46.36], [-0.59, 3.49, 46.16], [-2.49, 2.83, 45.48], [1.11, 4.06, 45.31], [-1.65, 1.25, 44.56], [-2.8, 4.62, 44.55], [-3.78, 2.39, 43.71], [0.12, 3.76, 43.41], [0.76, 1.88, 42.77], [-0.43, 5.56, 42.62], [-1.12, 1.88, 41.96], [-7.01, 7.29, 41.66], [-8.14, 4.97, 41.25], [0.07, 4.38, 40.83], [-1.67, 3.16, 40.28], [1.97, 4.26, 39.97], [-0.43, 1.71, 39.43], [-2.02, 4.82, 38.92], [-3.17, 2.47, 38.75], [0.69, 4.04, 38.25], [0.81, 1.93, 37.72], [-0.51, 5.51, 37.4], [-1.07, 2.01, 36.87], [-7.02, 7.32, 36.38], [-8.18, 4.98, 36.21], [0.07, 4.38, 35.69], [-1.67, 3.16, 35.15], [1.97, 4.26, 34.84], [-0.43, 1.71, 34.3], [-2.02, 4.82, 33.79], [-3.18, 2.47, 33.62], [0.69, 4.04, 33.12], [0.81, 1.93, 32.59], [-0.51, 5.51, 32.27], [-1.08, 2.01, 31.74], [-7.01, 7.28, 31.23], [-8.16, 4.94, 30.92], [0.07, 4.19, 30.64], [-1.57, 3.11, 30.0], [1.95, 4.24, 29.72], [-0.74, 1.42, 29.03], [-2.12, 4.86, 28.92], [-3.18, 2.46, 28.25], [0.28, 3.66, 28.1], [0.63, 1.85, 27.34], [-0.49, 5.46, 27.53], [-0.98, 1.1, 26.44], [-5.74, 9.29, 26.11], [-1.84, 6.96, 46.36], [-2.93, 10.5, 46.16], [-4.83, 9.84, 45.48], [-1.23, 11.07, 45.31], [-3.99, 8.26, 44.56], [-5.14, 11.63, 44.55], [-6.12, 9.4, 43.71], [-2.22, 10.77, 43.41], [-1.58, 8.89, 42.77], [-2.76, 12.57, 42.62], [-3.45, 8.89, 41.96], [0.0, 9.62, 41.66], [-1.13, 7.3, 41.25], [-2.26, 11.39, 40.83], [-4.0, 10.17, 40.28], [-0.37, 11.27, 39.97], [-2.77, 8.72, 39.43], [-4.35, 11.83, 38.92], [-5.51, 9.48, 38.75], [-1.65, 11.05, 38.25], [-1.52, 8.94, 37.72], [-2.85, 12.52, 37.4], [-3.41, 9.02, 36.87], [-0.01, 9.66, 36.38], [-1.17, 7.31, 36.21], [-2.26, 11.39, 35.69], [-4.0, 10.17, 35.15], [-0.37, 11.27, 34.84], [-2.77, 8.72, 34.3], [-4.35, 11.83, 33.79], [-5.51, 9.48, 33.62], [-1.65, 11.05, 33.12], [-1.52, 8.94, 32.59], [-2.85, 12.52, 32.27], [-3.41, 9.02, 31.74], [0.03, 9.68, 31.3], [-1.16, 7.36, 30.98], [-2.21, 11.3, 30.59], [-4.06, 10.29, 30.04], [-0.36, 11.33, 29.76], [-3.23, 8.7, 28.99], [-4.04, 11.96, 28.76], [-5.66, 9.86, 28.54], [-1.68, 11.01, 27.9], [-1.39, 9.09, 27.38], [-2.74, 12.49, 27.05], [-3.09, 8.78, 26.4], [0.3, 9.4, 26.27], [-4.17, 2.28, 46.36], [-5.26, 5.83, 46.16], [-7.16, 5.17, 45.48], [-3.56, 6.4, 45.31], [-6.33, 3.59, 44.56], [-7.48, 6.95, 44.55], [-8.46, 4.73, 43.71], [-4.56, 6.09, 43.41], [-3.91, 4.21, 42.77], [-5.1, 7.9, 42.62], [-5.79, 4.22, 41.96], [-2.34, 4.95, 41.66], [-3.47, 2.63, 41.25], [-4.6, 6.72, 40.83], [-6.34, 5.5, 40.28], [-2.7, 6.6, 39.97], [-5.11, 4.05, 39.43], [-6.69, 7.15, 38.92], [-7.85, 4.81, 38.75], [-3.98, 6.38, 38.25], [-3.86, 4.26, 37.72], [-5.19, 7.84, 37.4], [-5.75, 4.34, 36.87], [-2.35, 4.98, 36.38], [-3.5, 2.64, 36.21], [-4.6, 6.72, 35.69], [-6.34, 5.5, 35.15], [-2.7, 6.6, 34.84], [-5.11, 4.05, 34.3], [-6.69, 7.15, 33.79], [-7.85, 4.81, 33.62], [-3.99, 6.38, 33.12], [-3.86, 4.26, 32.59], [-5.19, 7.85, 32.27], [-5.75, 4.34, 31.74], [-2.34, 5.05, 31.33], [-3.45, 2.64, 30.98], [-4.63, 6.69, 30.54], [-6.32, 5.54, 29.94], [-2.74, 6.64, 29.79], [-5.17, 4.04, 29.15], [-6.67, 7.3, 28.6], [-7.79, 4.88, 28.15], [-4.04, 6.35, 27.91], [-3.76, 4.37, 27.49], [-4.73, 8.24, 27.5], [-5.41, 3.96, 26.45], [-2.01, 4.78, 26.36]], "relaxed_positions_A": [[-2.33, 7.01, 7.42], [-4.67, 4.68, 7.4], [-4.67, 4.68, 10.65], [-2.34, 7.02, 10.66], [-2.34, 7.01, 13.97], [-4.67, 4.67, 13.97], [-4.67, 4.67, 17.28], [-2.34, 7.01, 17.28], [-2.27, 7.04, 20.52], [-4.69, 4.76, 20.58], [-4.49, 4.78, 23.9], [-2.22, 7.1, 23.62], [-2.33, 11.69, 7.42], [-4.67, 9.35, 7.4], [-4.67, 9.35, 10.65], [-2.34, 11.69, 10.66], [-2.34, 11.68, 13.97], [-4.67, 9.35, 13.97], [-4.67, 9.35, 17.28], [-2.34, 11.68, 17.28], [-2.29, 11.75, 20.61], [-4.65, 9.38, 20.64], [-4.26, 9.59, 24.03], [-2.13, 11.91, 23.96], [-7.01, 7.01, 7.42], [0.0, 0.01, 7.4], [-9.34, 4.68, 10.65], [-7.01, 7.02, 10.66], [-7.01, 7.01, 13.97], [0.0, 0.0, 13.97], [0.0, 0.0, 17.28], [-7.01, 7.01, 17.28], [-6.98, 7.06, 20.47], [-9.27, 4.74, 20.64], [4.55, 9.44, 24.06], [-7.13, 6.56, 25.48], [2.34, 7.01, 7.42], [0.0, 4.68, 7.4], [0.0, 4.68, 10.65], [2.34, 7.02, 10.66], [2.34, 7.01, 13.97], [0.0, 4.67, 13.97], [0.0, 4.67, 17.28], [2.34, 7.01, 17.28], [2.4, 7.05, 20.63], [0.11, 4.7, 20.67], [-0.08, 4.81, 24.18], [2.5, 7.07, 23.96], [-2.33, 2.34, 7.42], [0.0, 9.35, 7.4], [0.0, 9.35, 10.65], [-2.34, 2.34, 10.66], [-2.34, 2.34, 13.97], [0.0, 9.35, 13.97], [0.0, 9.35, 17.28], [-2.34, 2.34, 17.28], [-2.28, 2.41, 20.56], [0.05, 9.4, 20.5], [0.11, 9.42, 23.75], [-2.37, 2.44, 23.7], [-6.7, 9.1, 46.42], [1.56, 7.97, 46.23], [-0.34, 7.31, 45.54], [3.25, 8.54, 45.38], [0.49, 5.73, 44.62], [-0.66, 9.09, 44.61], [-1.64, 6.87, 43.78], [2.26, 8.23, 43.48], [2.91, 6.35, 42.83], [1.72, 10.04, 42.69], [1.03, 6.35, 42.03], [-4.86, 11.76, 41.73], [-6.0, 9.44, 41.31], [2.22, 8.86, 40.89], [0.48, 7.63, 40.35], [4.12, 8.74, 40.04], [1.71, 6.18, 39.49], [0.13, 9.29, 38.98], [-1.03, 6.95, 38.81], [2.83, 8.52, 38.32], [2.96, 6.4, 37.79], [1.63, 9.98, 37.47], [1.07, 6.48, 36.94], [-4.88, 11.79, 36.44], [-6.03, 9.45, 36.27], [2.22, 8.86, 35.76], [0.48, 7.63, 35.22], [4.11, 8.74, 34.91], [1.71, 6.18, 34.36], [0.13, 9.29, 33.85], [-1.03, 6.95, 33.68], [2.83, 8.52, 33.19], [2.96, 6.4, 32.65], [1.63, 9.98, 32.34], [1.07, 6.48, 31.8], [-4.85, 11.77, 31.32], [-6.13, 9.5, 31.22], [2.27, 8.72, 30.64], [0.53, 7.71, 30.07], [4.09, 8.55, 29.67], [1.1, 5.89, 29.22], [0.18, 9.63, 28.92], [-0.97, 7.31, 28.39], [2.53, 8.27, 28.01], [3.19, 6.69, 26.72], [1.92, 10.08, 27.44], [1.12, 6.0, 26.47], [-4.38, 12.27, 26.16], [-9.04, 4.42, 46.42], [-0.78, 3.29, 46.23], [-2.68, 2.63, 45.54], [0.92, 3.86, 45.38], [-1.84, 1.06, 44.62], [-2.99, 4.42, 44.61], [-3.98, 2.19, 43.78], [-0.07, 3.56, 43.48], [0.57, 1.68, 42.83], [-0.62, 5.36, 42.69], [-1.31, 1.68, 42.03], [-7.2, 7.09, 41.73], [-8.33, 4.77, 41.31], [-0.12, 4.18, 40.89], [-1.86, 2.96, 40.35], [1.78, 4.06, 40.04], [-0.62, 1.51, 39.49], [-2.21, 4.62, 38.98], [-3.37, 2.27, 38.81], [0.5, 3.84, 38.32], [0.62, 1.73, 37.79], [-0.7, 5.31, 37.47], [-1.27, 1.81, 36.94], [-7.21, 7.12, 36.44], [-8.37, 4.78, 36.27], [-0.12, 4.19, 35.76], [-1.86, 2.96, 35.22], [1.78, 4.06, 34.91], [-0.63, 1.51, 34.36], [-2.21, 4.62, 33.85], [-3.37, 2.27, 33.68], [0.5, 3.84, 33.19], [0.62, 1.73, 32.65], [-0.7, 5.31, 32.34], [-1.27, 1.81, 31.8], [-7.17, 7.08, 31.36], [-8.39, 4.73, 31.01], [-0.12, 4.01, 30.74], [-1.77, 3.0, 30.08], [1.79, 3.98, 29.79], [-0.95, 1.24, 29.08], [-2.13, 4.88, 29.0], [-3.14, 2.55, 28.33], [0.2, 3.57, 28.15], [0.54, 1.66, 27.56], [-0.34, 5.47, 27.64], [-1.06, 1.09, 26.45], [-5.52, 9.56, 26.29], [-2.03, 6.76, 46.42], [-3.12, 10.3, 46.23], [-5.02, 9.64, 45.54], [-1.42, 10.87, 45.38], [-4.18, 8.07, 44.62], [-5.33, 11.43, 44.61], [-6.31, 9.2, 43.78], [-2.41, 10.57, 43.48], [-1.77, 8.69, 42.83], [-2.96, 12.37, 42.69], [-3.64, 8.69, 42.03], [-0.19, 9.42, 41.73], [-1.32, 7.11, 41.31], [-2.45, 11.19, 40.89], [-4.19, 9.97, 40.35], [-0.56, 11.07, 40.04], [-2.96, 8.52, 39.49], [-4.55, 11.63, 38.98], [-5.7, 9.28, 38.81], [-1.84, 10.85, 38.32], [-1.71, 8.74, 37.79], [-3.04, 12.32, 37.47], [-3.6, 8.82, 36.94], [-0.2, 9.46, 36.44], [-1.36, 7.12, 36.27], [-2.45, 11.2, 35.76], [-4.19, 9.97, 35.22], [-0.56, 11.07, 34.91], [-2.96, 8.52, 34.36], [-4.55, 11.63, 33.85], [-5.7, 9.28, 33.68], [-1.84, 10.85, 33.19], [-1.71, 8.74, 32.65], [-3.04, 12.32, 32.34], [-3.6, 8.82, 31.8], [-0.16, 9.45, 31.39], [-1.35, 7.17, 31.08], [-2.46, 11.24, 30.55], [-4.35, 10.03, 30.1], [-0.59, 11.37, 29.79], [-3.13, 8.68, 28.97], [-4.93, 11.44, 28.72], [-5.68, 8.96, 28.87], [-1.77, 11.11, 27.84], [-1.33, 9.14, 27.45], [-2.45, 12.64, 26.75], [-2.91, 8.78, 26.33], [0.32, 9.52, 26.33], [-4.37, 2.09, 46.42], [-5.45, 5.63, 46.23], [-7.35, 4.97, 45.54], [-3.76, 6.2, 45.38], [-6.52, 3.39, 44.62], [-7.67, 6.75, 44.61], [-8.65, 4.53, 43.78], [-4.75, 5.89, 43.48], [-4.1, 4.02, 42.83], [-5.29, 7.7, 42.69], [-5.98, 4.02, 42.03], [-2.53, 4.75, 41.73], [-3.66, 2.43, 41.31], [-4.79, 6.52, 40.89], [-6.53, 5.3, 40.35], [-2.89, 6.4, 40.04], [-5.3, 3.85, 39.49], [-6.88, 6.95, 38.98], [-8.04, 4.61, 38.81], [-4.18, 6.18, 38.32], [-4.05, 4.06, 37.79], [-5.38, 7.65, 37.47], [-5.94, 4.14, 36.94], [-2.54, 4.78, 36.44], [-3.69, 2.44, 36.27], [-4.79, 6.52, 35.76], [-6.53, 5.3, 35.22], [-2.9, 6.4, 34.91], [-5.3, 3.85, 34.36], [-6.88, 6.95, 33.85], [-8.04, 4.61, 33.68], [-4.18, 6.18, 33.19], [-4.05, 4.06, 32.65], [-5.38, 7.65, 32.34], [-5.94, 4.14, 31.8], [-2.54, 4.83, 31.39], [-3.66, 2.48, 31.07], [-4.8, 6.53, 30.59], [-6.55, 5.3, 30.03], [-2.91, 6.57, 29.85], [-5.26, 3.99, 29.14], [-7.2, 6.83, 28.85], [-8.01, 4.47, 28.26], [-4.03, 6.33, 27.93], [-3.58, 4.39, 27.46], [-4.52, 8.22, 27.41], [-5.19, 3.98, 26.37], [-1.9, 4.85, 26.41]], "largest_force_eV_per_A": 0.061}, "notes_on_the_results": {"warnings": ["In the slab of HfZrO₄, the elements' potentials have shifted from the bulk's by amounts that differ by 0.41 eV, and their mean places its edges.", "HfZrO₄'s bare levels, and so the dipole, are those of its partly filled plane, and may be far from a real surface's. So may the line-up, where the crystals hardly bond.", "The joined cell has rearranged, moving an atom of Se in BaSe by 1.7 Å and an atom of O in HfZrO₄ by 3.0 Å, and another search could end elsewhere.", "Alone, the slab of HfZrO₄ has rearranged, moving an atom of O by 1.3 Å. Its bare levels are that slab's, and the work is measured against it."]}, "run_times": ["structure search with the learned potential PET-MAD and D3 (252 atoms): 733 s on 16 vCPUs (AMD EPYC).", "r²SCAN+rVV10 potentials and edges of a bulk crystal in our DFT code, 2 runs (2 to 12 atoms): 7 to 9 s each on 16 vCPUs (AMD EPYC, Intel Xeon).", "HSE06 band edges of a bulk crystal in our DFT code, 2 runs (2 to 12 atoms): 6 to 15 s each on 16 vCPUs (AMD EPYC, Intel Xeon).", "r²SCAN+rVV10 relaxation of a slab in our DFT code, 5 runs (60 to 252 atoms): 43 to 3,027 s each on 16 vCPUs (AMD EPYC).", "r²SCAN+rVV10 single point of a slab in our DFT code, 5 runs (60 to 252 atoms): 67 to 767 s each on 16 vCPUs (AMD EPYC, Intel Xeon)."]}